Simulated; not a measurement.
{"series": "Paramagnetic pairs with N on a site of O in α-quartz SiO₂, at the charge -1", "what_changes": "its partner (a small v is a vacancy)", "about": "These values are gathered from the members' own records, and the series may have further members that aren't given here. A pair of members is compared in the methods that have both. The methods disagree on it if two put it in opposite orders, each by more than any stated margin, and it's otherwise too close to tell if one is within that margin. Signs are counted likewise. A percentage is null where the mean size is within the margin. Agreement between methods doesn't show that they're right.", "quantities": [{"quantity": "the principal hyperfine coupling of ¹⁷O, for the shell and along the axis where it's largest in HSE06, in MHz", "methods_and_checks": ["These are calculated by DFT in VASP, in HSE06, a dielectric-dependent PBE0, r²SCAN and PBEsol, all at HSE06's static structure, with no spin–orbit coupling. Even in the hybrids, a small isotropic part can be off by tens of per cent or more for that reason, as each record's tests on radicals show. Each cell has one k-point. For the same spin density a coupling goes as 1/S. Against measured couplings, HSE06's median error in size was 7% for nuclei other than transition-metal guests' own, which passed our check, and 39% for those, which missed it: d³ and d⁵ ions were too small, and the d⁷ and d⁸ ions of Co, Ni and Cu too large."], "members": [{"member": "As_Si, S = 1/2", "note": "never the lowest charge", "HSE06": -188.0, "DD-PBE0": -201.0, "r²SCAN": -197.0, "PBEsol": -168.0}, {"member": "B_Si, S = 1/2", "HSE06": -34.9, "DD-PBE0": -34.0, "r²SCAN": -38.6, "PBEsol": -37.8}, {"member": "Cu_i, S = 1/2", "note": "never the lowest charge", "HSE06": -214.0, "DD-PBE0": -222.0, "r²SCAN": -220.0, "PBEsol": -200.0}, {"member": "F_i, S = 1/2", "HSE06": -18.7, "DD-PBE0": -17.9, "r²SCAN": -21.4, "PBEsol": -21.0}, {"member": "Ga_Si, S = 1/2", "HSE06": -17.3, "DD-PBE0": -17.4, "r²SCAN": -20.6, "PBEsol": -18.3}, {"member": "H_i, S = 1/2", "note": "never the lowest charge", "HSE06": -156.0, "DD-PBE0": -155.0, "r²SCAN": -156.0, "PBEsol": -149.0}, {"member": "Li_i, S = 1/2", "note": "never the lowest charge", "HSE06": -201.0, "DD-PBE0": -204.0, "r²SCAN": -205.0, "PBEsol": -193.0}, {"member": "Mg_Si, S = 1", "HSE06": -14.7, "DD-PBE0": -12.7, "r²SCAN": -19.2, "PBEsol": -20.1}, {"member": "N_O, S = 1/2", "HSE06": -19.3, "DD-PBE0": -19.8, "r²SCAN": -21.9, "PBEsol": -19.8}, {"member": "Na_i, S = 1/2", "note": "never the lowest charge", "HSE06": -202.0, "DD-PBE0": -205.0, "r²SCAN": -204.0, "PBEsol": -191.0}, {"member": "P_Si, S = 1/2", "note": "never the lowest charge", "HSE06": -183.0, "DD-PBE0": -192.0, "r²SCAN": -191.0, "PBEsol": -170.0}], "agreement": {"margin": 1.0, "all methods": {"on_each_member's_sign": {"agree": 11, "disagree": 0}, "on_each_pair's_order": {"agree": 48, "disagree": 3, "too_close_to_tell": 4}}, "DD-PBE0 against HSE06": {"on_each_member's_sign": {"agree": 11, "disagree": 0}, "on_each_pair's_order": {"agree": 52, "disagree": 0, "too_close_to_tell": 3}, "mean_difference": -2.9, "mean_absolute_difference_as_percent_of_the_mean_size": 3.3, "mean_absolute_difference_in_changes_between_members_as_percent_of_their_mean_size": 5.5}, "r²SCAN against HSE06": {"on_each_member's_sign": {"agree": 11, "disagree": 0}, "on_each_pair's_order": {"agree": 52, "disagree": 0, "too_close_to_tell": 3}, "mean_difference": -4.16, "mean_absolute_difference_as_percent_of_the_mean_size": 3.7, "mean_absolute_difference_in_changes_between_members_as_percent_of_their_mean_size": 3.0}, "PBEsol against HSE06": {"on_each_member's_sign": {"agree": 11, "disagree": 0}, "on_each_pair's_order": {"agree": 49, "disagree": 2, "too_close_to_tell": 4}, "mean_difference": 5.54, "mean_absolute_difference_as_percent_of_the_mean_size": 6.8, "mean_absolute_difference_in_changes_between_members_as_percent_of_their_mean_size": 9.9}}}, {"quantity": "the principal hyperfine coupling of ²⁹Si, for the shell and along the axis where it's largest in HSE06, in MHz", "methods_and_checks": ["These are calculated by DFT in VASP, in HSE06, a dielectric-dependent PBE0, r²SCAN and PBEsol, all at HSE06's static structure, with no spin–orbit coupling. Even in the hybrids, a small isotropic part can be off by tens of per cent or more for that reason, as each record's tests on radicals show. Each cell has one k-point. For the same spin density a coupling goes as 1/S. Against measured couplings, HSE06's median error in size was 7% for nuclei other than transition-metal guests' own, which passed our check, and 39% for those, which missed it: d³ and d⁵ ions were too small, and the d⁷ and d⁸ ions of Co, Ni and Cu too large."], "members": [{"member": "As_Si, S = 1/2", "note": "never the lowest charge", "HSE06": -26.9, "DD-PBE0": -24.0, "r²SCAN": -28.6, "PBEsol": -32.7}, {"member": "B_Si, S = 1/2", "HSE06": 48.9, "DD-PBE0": 52.9, "r²SCAN": 50.4, "PBEsol": 44.4}, {"member": "Cu_i, S = 1/2", "note": "never the lowest charge", "HSE06": -438.0, "DD-PBE0": -478.0, "r²SCAN": -395.0, "PBEsol": -353.0}, {"member": "F_i, S = 1/2", "HSE06": 35.3, "DD-PBE0": 39.1, "r²SCAN": 37.1, "PBEsol": 30.6}, {"member": "Ga_Si, S = 1/2", "HSE06": 46.2, "DD-PBE0": 49.5, "r²SCAN": 48.2, "PBEsol": 44.0}, {"member": "H_i, S = 1/2", "note": "never the lowest charge", "HSE06": -663.0, "DD-PBE0": -674.0, "r²SCAN": -642.0, "PBEsol": -584.0}, {"member": "Li_i, S = 1/2", "note": "never the lowest charge", "HSE06": -1045.0, "DD-PBE0": -1066.0, "r²SCAN": -1029.0, "PBEsol": -953.0}, {"member": "Mg_Si, S = 1", "HSE06": 33.8, "DD-PBE0": 36.4, "r²SCAN": 37.7, "PBEsol": 34.0}, {"member": "N_O, S = 1/2", "HSE06": 48.0, "DD-PBE0": 57.4, "r²SCAN": 45.9, "PBEsol": 34.4}, {"member": "Na_i, S = 1/2", "note": "never the lowest charge", "HSE06": -899.0, "DD-PBE0": -921.0, "r²SCAN": -888.0, "PBEsol": -814.0}, {"member": "P_Si, S = 1/2", "note": "never the lowest charge", "HSE06": -28.7, "DD-PBE0": -24.8, "r²SCAN": -30.4, "PBEsol": -37.7}], "agreement": {"margin": 1.0, "all methods": {"on_each_member's_sign": {"agree": 11, "disagree": 0}, "on_each_pair's_order": {"agree": 49, "disagree": 3, "too_close_to_tell": 3}}, "DD-PBE0 against HSE06": {"on_each_member's_sign": {"agree": 11, "disagree": 0}, "on_each_pair's_order": {"agree": 53, "disagree": 0, "too_close_to_tell": 2}, "mean_difference": -5.83, "mean_absolute_difference_as_percent_of_the_mean_size": 3.7, "mean_absolute_difference_in_changes_between_members_as_percent_of_their_mean_size": 3.7}, "r²SCAN against HSE06": {"on_each_member's_sign": {"agree": 11, "disagree": 0}, "on_each_pair's_order": {"agree": 52, "disagree": 1, "too_close_to_tell": 2}, "mean_difference": 8.61, "mean_absolute_difference_as_percent_of_the_mean_size": 3.2, "mean_absolute_difference_in_changes_between_members_as_percent_of_their_mean_size": 3.2}, "PBEsol against HSE06": {"on_each_member's_sign": {"agree": 11, "disagree": 0}, "on_each_pair's_order": {"agree": 50, "disagree": 2, "too_close_to_tell": 3}, "mean_difference": 27.4, "mean_absolute_difference_as_percent_of_the_mean_size": 11.5, "mean_absolute_difference_in_changes_between_members_as_percent_of_their_mean_size": 10.9}}}]}